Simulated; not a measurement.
{"material": "Ia-3 La₂O₃(110) on Fm-3m GeTe(110)", "family": "junctions of semiconductors and insulators", "design": {"substrate": "GeTe Fm-3m", "film": "La2O3 Ia-3", "fit": 1}, "method": "One abrupt interface between two stoichiometric slabs in vacuum, at 0 K, with the film strained to the substrate. Indices are on the axes of each space group's standard setting. Each crystal was relaxed beforehand in r²SCAN+rVV10 in VASP. The learned potential PET-MAD ranked its faces and endings, and with D3 chose the arrangement, and but for magnetic metals and some other magnets set the film's thinning and inner displacements and each slab's far face, which DFT holds as they are. r²SCAN+rVV10 in our DFT code (PAW, 480 eV, dipole correction) relaxed up to 6 Å on each side of the interface, and the same atoms of each slab alone, for up to three pairs of endings. The values are those of the pair with the highest work of separation less the cost of its two cuts, which is the potential's less what the bare slabs gain in DFT. Band edges are those of the unstrained bulk crystals in HSE06, plus any spin–orbit shift from r²SCAN in VASP, lined up by the atoms' potentials in each slab's middle, and followed to the interface along any field there.", "check_against_measurements": {"summary": "The valence offsets were compared with published measurements on 103 pairs, whatever face was measured, and the conduction offsets on 40, many of them derived from measured gaps. They were 0.91 and 0.93 eV off (root mean square). Half of the valence offsets were within 0.38 eV, but 19 missed by over 1 eV, and the worst by 3.9 eV. Sorted afterwards, those with a face that is said to be made neutral by a partly filled plane, or with a warning of a field, did no better than predicting no change, and those with a gap of over 6 eV were about 1.2 eV off. The work and the dipole are unchecked. About a fifth of the library was added after this comparison: most of its magnets, ordered alloys and semimetals, every crystal of over 24 atoms, and those with Pr, Nd or a noble gas.", "properties": {"valence offset": {"bar": "missed, with a mean error in a change of 0.92 eV, against a bar of 0.35 and 1.76 for predicting no change", "least_change_taken_as_resolved": "0.95 eV"}, "conduction offset": {"bar": "missed, with a mean error in a change of 0.70 eV, against a bar of 0.35 and 1.42 for predicting no change", "least_change_taken_as_resolved": "0.95 eV"}}}, "known_limit": "Our DFT code often warns that a k-mesh, which is shifted off Γ, lacks the crystal's symmetry. For 107 bulk crystals with that warning, the HSE06 gaps were within 0.1 eV of VASP's. Its effect on the slabs is untested.", "warnings": ["Spin–orbit coupling may close or invert GeTe's gap, which these edges don't allow for, so they may be out by a few tenths of an eV.", "Only those faces of La₂O₃ that have small cells were tried, so it may have one of lower energy.", "Nothing tests how far the two crystals would react in time, or whether this interface could be grown. Other faces, endings or oxygen contents can give very different values."], "caution": "Some of these results are doubtful; see the notes after them.", "substrate": {"formula": "GeTe", "space_group": "Fm-3m", "lattice_lengths_A": [5.945, 5.945, 5.945], "face": "(110)", "cells_in_the_ending": 1, "outer_planes_before_relaxing": "GeTe, GeTe at 2.1 Å", "on_the_relaxed_bare_face": "each element's outermost atom lies at a depth of 0.0 Å for Te and 0.3 Å for Ge", "hse06_gap_eV": 0.28, "r2scan_rvv10_gap_without_spin_orbit_coupling_eV": 0.12, "spin_orbit_coupling_included": true, "bare_ionisation_energy_eV": 4.57, "bare_electron_affinity_eV": 4.29}, "film": {"formula": "La2O3", "space_group": "Ia-3", "lattice_lengths_A": [11.335, 11.335, 11.335], "face": "(110)", "cells_in_the_ending": 1, "outer_planes_before_relaxing": "LaO₃, La₃O₃ at 0.4 Å, La₃O₄ at 2.2 Å, LaO₂ at 2.5 Å", "on_the_relaxed_bare_face": "each element's outermost atom lies at a depth of 0.0 Å for O and 0.1 Å for La", "note": "The lattice lengths are the unstrained crystal's, and the bare levels the strained film's.", "hse06_gap_eV": 4.91, "r2scan_rvv10_gap_without_spin_orbit_coupling_eV": 3.78, "spin_orbit_coupling_included": true, "bare_ionisation_energy_eV": 5.32, "bare_electron_affinity_eV": 0.41}, "fit": "1 cell of La₂O₃(110) on 4 of GeTe(110), with [1-11] along [1-1-1], in 100.0 Å² and 188 atoms; the film is strained by +4.9% and +4.9% in the plane and −4.1% along its normal", "values": {"valence_offset_eV": -3.32, "conduction_offset_eV": 1.31, "work_of_separation_J_per_m2": 0.83, "shortest_distance_across_A": 1.81, "interface_dipole_eV": -2.57, "alignment": "straddling (type I), with the lower conduction edge in GeTe and the higher valence edge in GeTe"}, "standard_errors": {"work_of_separation_J_per_m2": 0.01, "valence_offset_eV": 0.2, "conduction_offset_eV": 0.2, "interface_dipole_eV": 0.15, "shortest_distance_across_A": 0.01}, "definitions": {"valence_offset_eV": "The film's valence edge less the substrate's.", "conduction_offset_eV": "The film's conduction edge less the substrate's.", "work_of_separation_J_per_m2": "The energy to part the interface into two relaxed slabs, with the film still strained.", "shortest_distance_across_A": "The shortest distance between an atom of the substrate and one of the film.", "interface_dipole_eV": "How far joining raises the film's levels against the substrate's, from where a common vacuum level puts them.", "standard_errors": "Rough allowances for tied endings, a field in a slab, charge in r²SCAN's bands or a semimetal's gap on the k-mesh. They aren't statistical, and leave out the method's own error."}, "search": ["the learned potential PET-MAD, with D3's dispersion, relaxed 32 placings of 2 pairs of endings, and has a work of separation of 0.85 J/m² for this one", "GeTe ends, before relaxing and in one cell of its face, in GeTe, GeTe at 2.1 Å", "La₂O₃ ends, before relaxing and in one cell of its face, in LaO₃, La₃O₃ at 0.4 Å, La₃O₄ at 2.2 Å, LaO₂ at 2.5 Å"], "other_endings": ["in the same DFT with La₂O₃ ending in La₃O₄, LaO₂ at 0.4 Å, LaO₃ at 2.0 Å, La₃O₃ at 2.4 Å, which ranks 0.02 J/m² behind: valence offset −2.93 eV, conduction offset +1.70 eV, dipole −2.28 eV and work of separation 0.81 J/m², with a bare ionisation energy of 5.22 eV for La₂O₃ and O–Ge nearest across (its joined cell's furthest atom, of O, moved 0.82 Å)", "another pair of endings ties with the first, in this ranking or in the potential's alone, so its values could have come first"], "bonding": "shortest distance across 1.81 Å (O–Ge, the film's atom first); contacts within 1.17 times their covalent radii and 0.7 Å of both atoms' shortest: O–Ge 3.0 per nm² at 1.81–1.86 Å, La–Te 9.0 per nm² at 3.39–3.94 Å, La–Ge 2.0 per nm² at 3.64–3.72 Å", "structure": {"cell_A": [[8.407, 5.945, 0.0], [-8.407, 5.945, 0.0], [0.0, 0.0, 56.0]], "symbols": "Ge Te Ge Te Ge Te Ge Te Ge Te Ge Te Ge Te Ge Te Ge Te Ge Te Ge Te Ge Te Ge Te Ge Te Ge Te Ge Te Ge Te Ge Te Ge Te Ge Te Ge Te Ge Te Ge Te Ge Te Ge Te Ge Te Ge Te Ge Te Ge Te Ge Te Ge Te Ge Te Ge Te Ge Te Ge Te Ge Te Ge Te Ge Te Ge Te Ge Te Ge Te Ge Te Ge Te Ge Te La O O O La La O O O La O La O O La La O O La O La O O O La La O O O La O La O O La La O O La O La O O O La La O O O La O La O O La La O O La O La O O O La La O O O La O La O O La La O O La O La O O O La La O O O La O La O O La La O O La O", "substrate_atoms": 88, "positions_from_the_learned_potential_A": [[-4.2, 6.12, 7.86], [-4.2, 8.83, 7.56], [-2.1, 8.98, 9.45], [-2.1, 5.88, 9.69], [-4.2, 6.14, 11.98], [-4.2, 8.86, 11.89], [-2.1, 8.92, 13.93], [-2.1, 5.94, 13.93], [-4.2, 5.94, 16.03], [-4.2, 8.92, 16.03], [-2.1, 8.92, 18.13], [-2.1, 5.94, 18.13], [-4.2, 5.94, 20.23], [-4.2, 8.92, 20.23], [-2.1, 8.92, 22.34], [-2.1, 5.94, 22.34], [-4.04, 6.07, 24.42], [-4.18, 8.85, 24.42], [-2.09, 8.98, 26.77], [-2.08, 5.93, 26.38], [-3.33, 6.03, 29.35], [-4.21, 8.72, 28.66], [0.0, 0.17, 7.86], [0.0, 2.89, 7.56], [2.11, 3.04, 9.45], [-6.3, 5.88, 9.69], [0.0, 0.19, 11.98], [-0.0, 2.92, 11.89], [2.1, 2.97, 13.93], [-6.31, 5.94, 13.93], [0.0, 0.0, 16.03], [0.0, 2.97, 16.03], [2.1, 2.97, 18.13], [-6.31, 5.94, 18.13], [0.0, 0.0, 20.23], [0.0, 2.97, 20.23], [2.1, 2.97, 22.34], [-6.31, 5.94, 22.34], [-8.25, 6.05, 24.45], [-0.01, 2.92, 24.43], [2.19, 3.08, 26.54], [-6.35, 5.89, 26.67], [0.22, 0.34, 28.68], [0.1, 3.03, 28.56], [0.0, 6.12, 7.86], [0.0, 8.83, 7.56], [2.11, 8.98, 9.45], [2.1, 5.88, 9.69], [0.0, 6.14, 11.98], [-0.0, 8.86, 11.89], [2.1, 8.92, 13.93], [2.1, 5.94, 13.93], [-0.0, 5.94, 16.03], [0.0, 8.92, 16.03], [2.1, 8.92, 18.13], [2.1, 5.94, 18.13], [-0.0, 5.94, 20.23], [0.0, 8.92, 20.23], [2.1, 8.92, 22.34], [2.1, 5.94, 22.34], [0.05, 6.01, 24.57], [0.06, 8.83, 24.46], [2.05, 9.03, 26.56], [2.04, 5.87, 26.53], [-0.16, 6.2, 29.06], [0.06, 8.84, 28.64], [4.21, 6.12, 7.86], [4.21, 8.83, 7.56], [-2.1, 3.04, 9.45], [6.31, 5.88, 9.69], [4.21, 6.14, 11.98], [4.2, 8.86, 11.89], [-2.1, 2.97, 13.93], [6.31, 5.94, 13.93], [4.2, 5.94, 16.03], [4.2, 8.92, 16.03], [-2.1, 2.97, 18.13], [6.31, 5.94, 18.13], [4.2, 5.94, 20.23], [4.2, 8.92, 20.23], [-2.1, 2.97, 22.34], [6.31, 5.94, 22.34], [4.02, 6.09, 24.43], [4.19, 8.88, 24.42], [-2.02, 3.14, 26.61], [6.36, 5.91, 27.23], [4.15, 6.34, 29.02], [-4.06, 3.11, 28.93], [-0.04, 1.38, 48.41], [-1.59, 6.37, 48.32], [2.49, 5.69, 48.44], [-2.02, 2.71, 48.21], [4.5, 7.05, 48.2], [-3.85, 6.92, 48.25], [2.82, 8.56, 47.96], [6.85, 5.78, 48.04], [-6.21, 6.29, 48.13], [0.72, 7.22, 48.07], [-3.95, 8.72, 46.87], [-1.51, 4.41, 46.77], [0.49, 2.81, 46.69], [0.18, 9.08, 46.56], [-6.07, 4.39, 46.58], [2.48, 4.36, 46.54], [-3.78, 5.63, 46.4], [4.4, 5.91, 46.2], [-1.99, 10.27, 46.28], [0.58, 5.92, 46.19], [-4.18, 7.36, 44.68], [2.67, 8.7, 44.67], [-1.81, 3.15, 44.71], [-6.27, 5.95, 44.52], [0.33, 1.74, 44.52], [0.38, 7.77, 44.52], [6.98, 5.93, 44.5], [2.51, 3.09, 44.4], [-2.03, 8.68, 44.38], [4.83, 7.4, 44.34], [0.21, 5.94, 42.92], [-5.67, 4.37, 42.84], [-3.69, 5.96, 42.84], [4.39, 5.62, 42.74], [-1.76, 4.4, 42.63], [-1.76, 10.35, 42.64], [0.49, 9.13, 42.53], [0.17, 2.84, 42.44], [2.15, 4.43, 42.43], [-3.73, 2.86, 42.35], [0.05, 7.36, 40.91], [6.9, 6.07, 40.88], [-6.01, 5.68, 40.87], [-2.07, 8.82, 40.74], [-3.87, 7.04, 40.71], [4.53, 6.98, 40.72], [2.75, 2.87, 40.69], [-1.72, 5.68, 40.56], [2.19, 6.07, 40.55], [0.62, 1.42, 40.52], [-4.0, 2.86, 39.08], [-1.46, 10.39, 39.0], [0.51, 8.78, 38.99], [0.18, 3.18, 38.9], [2.44, 4.4, 38.79], [-5.96, 4.4, 38.79], [4.69, 5.62, 38.69], [-4.04, 5.96, 38.59], [-2.05, 4.36, 38.59], [-7.94, 5.94, 38.51], [4.26, 7.38, 37.07], [2.69, 2.73, 37.03], [-1.81, 9.07, 37.03], [2.14, 5.93, 36.9], [0.34, 7.71, 36.88], [0.35, 1.82, 36.87], [-1.46, 5.93, 36.85], [2.49, 9.06, 36.72], [-2.02, 2.74, 36.71], [-3.58, 7.39, 36.68], [-8.2, 5.93, 35.22], [2.75, 4.37, 35.14], [4.7, 5.97, 35.13], [-4.03, 5.65, 35.02], [-1.8, 10.33, 34.93], [-1.74, 4.42, 35.0], [0.46, 3.21, 34.94], [0.2, 8.76, 34.79], [-6.29, 4.46, 34.78], [-3.74, 8.81, 34.78], [0.04, 1.44, 33.24], [-1.48, 6.02, 33.13], [2.47, 5.77, 33.11], [-2.08, 2.88, 33.09], [4.57, 7.1, 32.98], [-3.89, 7.05, 33.02], [2.72, 8.92, 32.91], [6.61, 5.76, 32.86], [-6.25, 6.07, 32.83], [0.6, 7.45, 32.81], [-3.84, 9.16, 31.92], [-1.39, 4.39, 31.42], [0.63, 3.24, 31.89], [0.07, 9.48, 31.82], [-6.22, 4.45, 31.19], [2.46, 4.36, 31.21], [-3.81, 5.63, 31.11], [4.56, 6.0, 30.81], [-2.05, 10.24, 31.03], [0.55, 5.98, 30.78]], "relaxed_positions_A": [[-4.2, 6.12, 7.86], [-4.2, 8.83, 7.56], [-2.1, 8.98, 9.45], [-2.1, 5.88, 9.69], [-4.2, 6.14, 11.98], [-4.2, 8.86, 11.89], [-2.1, 8.92, 13.93], [-2.1, 5.94, 13.93], [-4.2, 5.94, 16.03], [-4.2, 8.92, 16.03], [-2.1, 8.92, 18.13], [-2.1, 5.94, 18.13], [-4.2, 5.94, 20.23], [-4.2, 8.92, 20.23], [-2.1, 8.92, 22.34], [-2.1, 5.94, 22.34], [-4.03, 6.09, 24.41], [-4.14, 8.9, 24.41], [-2.07, 9.0, 26.72], [-2.11, 5.91, 26.45], [-2.96, 6.42, 29.44], [-4.19, 8.66, 28.6], [0.0, 0.17, 7.86], [0.0, 2.89, 7.56], [2.11, 3.04, 9.45], [-6.3, 5.88, 9.69], [0.0, 0.19, 11.98], [-0.0, 2.92, 11.89], [2.1, 2.97, 13.93], [-6.31, 5.94, 13.93], [0.0, 0.0, 16.03], [0.0, 2.97, 16.03], [2.1, 2.97, 18.13], [-6.31, 5.94, 18.13], [0.0, 0.0, 20.23], [0.0, 2.97, 20.23], [2.1, 2.97, 22.34], [-6.31, 5.94, 22.34], [-8.23, 6.03, 24.39], [0.0, 2.93, 24.43], [2.09, 3.1, 26.43], [-6.36, 5.91, 26.63], [0.26, 0.35, 28.66], [0.14, 3.03, 28.48], [0.0, 6.12, 7.86], [0.0, 8.83, 7.56], [2.11, 8.98, 9.45], [2.1, 5.88, 9.69], [0.0, 6.14, 11.98], [-0.0, 8.86, 11.89], [2.1, 8.92, 13.93], [2.1, 5.94, 13.93], [0.0, 5.94, 16.03], [0.0, 8.92, 16.03], [2.1, 8.92, 18.13], [2.1, 5.94, 18.13], [0.0, 5.94, 20.23], [0.0, 8.92, 20.23], [2.1, 8.92, 22.34], [2.1, 5.94, 22.34], [0.08, 6.02, 24.58], [0.05, 8.88, 24.44], [2.0, 9.04, 26.46], [2.06, 5.91, 26.51], [0.08, 6.19, 28.92], [0.14, 8.87, 28.59], [4.21, 6.12, 7.86], [4.21, 8.83, 7.56], [-2.1, 3.04, 9.45], [6.31, 5.88, 9.69], [4.21, 6.14, 11.98], [4.2, 8.86, 11.89], [-2.1, 2.97, 13.93], [6.31, 5.94, 13.93], [4.2, 5.94, 16.03], [4.2, 8.92, 16.03], [-2.1, 2.97, 18.13], [6.31, 5.94, 18.13], [4.2, 5.94, 20.23], [4.2, 8.92, 20.23], [-2.1, 2.97, 22.34], [6.31, 5.94, 22.34], [4.1, 6.09, 24.32], [4.21, 8.88, 24.4], [-2.04, 3.13, 26.65], [6.33, 5.88, 27.31], [4.15, 6.49, 29.05], [-3.77, 3.19, 29.09], [0.03, 1.4, 48.38], [-1.53, 6.39, 48.29], [2.56, 5.71, 48.41], [-1.96, 2.73, 48.19], [4.56, 7.07, 48.18], [-3.79, 6.94, 48.22], [2.88, 8.58, 47.93], [6.91, 5.8, 48.01], [-6.15, 6.32, 48.11], [0.78, 7.24, 48.04], [-3.88, 8.74, 46.84], [-1.45, 4.43, 46.74], [0.55, 2.83, 46.66], [0.25, 9.1, 46.53], [-6.0, 4.41, 46.55], [2.54, 4.38, 46.51], [-3.71, 5.65, 46.37], [4.46, 5.93, 46.18], [-1.93, 10.29, 46.26], [0.64, 5.94, 46.17], [-4.12, 7.38, 44.65], [2.73, 8.72, 44.65], [-1.75, 3.17, 44.68], [-6.21, 5.98, 44.5], [0.39, 1.76, 44.49], [0.44, 7.79, 44.49], [7.04, 5.96, 44.47], [2.58, 3.11, 44.37], [-1.97, 8.7, 44.35], [4.89, 7.42, 44.31], [0.27, 5.96, 42.89], [-5.61, 4.39, 42.81], [-3.63, 5.98, 42.81], [4.45, 5.64, 42.71], [-1.7, 4.42, 42.61], [-1.7, 10.37, 42.61], [0.55, 9.15, 42.51], [0.23, 2.86, 42.41], [2.21, 4.46, 42.41], [-3.67, 2.88, 42.32], [0.11, 7.38, 40.88], [6.96, 6.09, 40.85], [-5.95, 5.7, 40.85], [-2.01, 8.84, 40.71], [-3.81, 7.06, 40.69], [4.59, 7.0, 40.69], [2.81, 2.89, 40.67], [-1.65, 5.71, 40.53], [2.25, 6.09, 40.52], [0.69, 1.44, 40.49], [-3.94, 2.89, 39.05], [-1.4, 10.41, 38.97], [0.57, 8.81, 38.97], [0.24, 3.2, 38.87], [2.51, 4.42, 38.77], [-5.9, 4.42, 38.77], [4.76, 5.64, 38.66], [-3.97, 5.98, 38.56], [-1.99, 4.38, 38.57], [-7.88, 5.96, 38.48], [4.32, 7.4, 37.04], [2.76, 2.76, 37.01], [-1.75, 9.09, 37.0], [2.2, 5.95, 36.87], [0.4, 7.73, 36.85], [0.41, 1.85, 36.84], [-1.39, 5.95, 36.82], [2.55, 9.08, 36.69], [-1.95, 2.76, 36.68], [-3.51, 7.41, 36.65], [-8.13, 5.93, 35.18], [2.8, 4.4, 35.11], [4.78, 5.99, 35.09], [-3.95, 5.66, 34.98], [-1.73, 10.32, 34.85], [-1.68, 4.44, 34.95], [0.54, 3.23, 34.91], [0.26, 8.73, 34.73], [-6.22, 4.46, 34.72], [-3.69, 8.81, 34.74], [0.12, 1.45, 33.22], [-1.44, 6.04, 33.0], [2.52, 5.78, 33.07], [-2.0, 2.91, 33.05], [4.65, 7.13, 32.94], [-3.82, 7.08, 32.98], [2.79, 8.95, 32.82], [6.69, 5.81, 32.8], [-6.16, 6.1, 32.81], [0.67, 7.49, 32.72], [-3.71, 9.21, 31.9], [-1.24, 4.35, 31.35], [0.73, 3.23, 31.84], [0.13, 9.54, 31.78], [-6.14, 4.52, 31.12], [2.59, 4.38, 31.17], [-3.93, 5.89, 30.88], [4.6, 6.02, 30.78], [-1.96, 10.32, 30.95], [0.7, 5.97, 30.66]], "largest_force_eV_per_A": 0.051}, "notes_on_the_results": {"warnings": ["In the slab of La₂O₃, the elements' potentials have shifted from the bulk's by amounts that differ by 0.32 eV, and their mean places its edges.", "The joined cell has rearranged, moving an atom of Ge in GeTe by 1.5 Å, and another search could end elsewhere."]}, "run_times": ["structure search with the learned potential PET-MAD and D3 (188 atoms): 375 s on 16 vCPUs (AMD EPYC).", "r²SCAN+rVV10 potentials and edges of a bulk crystal in our DFT code, 2 runs (2 to 40 atoms): 3 to 14 s each on 16 vCPUs (AMD EPYC).", "HSE06 band edges of a bulk crystal in our DFT code (2 atoms): 5 s on 16 vCPUs (AMD EPYC).", "HSE06 band edges of a bulk crystal in our DFT code (40 atoms): 18 s on 60 vCPUs (AMD EPYC).", "r²SCAN+rVV10 relaxation of a slab in our DFT code, 5 runs (88 to 188 atoms): 110 to 2,832 s each on 16 vCPUs (Intel Xeon).", "r²SCAN+rVV10 single point of a slab in our DFT code, 5 runs (88 to 188 atoms): 36 to 387 s each on 16 vCPUs (AMD EPYC, Intel Xeon)."]}